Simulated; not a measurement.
{"subject": "Segregation of O to the (10-13)[1-210] symmetric tilt boundary of Ru (hcp)", "series": ["Guests at the (10-13)[1-210] symmetric tilt boundary of Ru (hcp), in which the guest changes", "O at the grain boundaries of Ru (hcp), in which the boundary changes", "O at the (10-13)[1-210] symmetric tilt boundary of hcp metals, in which the host changes"], "method": "Plane-wave PAW r²SCAN, at a cutoff of 540 eV, with no spin–orbit coupling, zero-point energy or entropy. The periodic cell has 132 sites and one guest for every 0.67 nm² of the boundary, 8.1 Å from its images. Its size is fixed, and its second boundary, whose atoms are held, is 13.5 Å away. The learned potential PET-MAD proposed forms at the boundary from 131 starts. r²SCAN relaxed 18 of those forms, mostly the likeliest to be lowest. The perfect crystal, in a cell of 96 sites, was searched likewise. The starts had the guest both on sites and in holes, and an atom that it replaces goes to the perfect crystal. A guest beside a vacancy wasn't tried, and a large one may lie lower there. Relaxations ran to 0.015 eV/Å, looser than the program's default, on 6 k-points with a Gaussian smearing of 0.25 eV. Each energy is a single point on 30 k-points, at a smearing of 0.15 eV, with a search for lower electronic states, extrapolated to no smearing. In those the program solves a few k-points and interpolates to the rest, which isn't its default, and the search's trials take a coarser mesh. The other cells' meshes are about as dense. The other methods are such single points on r²SCAN's lowest structures, scaled to their own volume of Ru: PBEsol (510 eV, lengths × 0.9954) and RPBE (510 eV, lengths × 1.0116). Neighbours are an element's atoms up to 1.25 times as far as its nearest. A segregation energy is a form's energy less that of the guest's lowest form in the perfect crystal, so a negative one means that the boundary binds it. Whether the guest would dissolve or precipitate isn't tested.", "known_errors": "In our tests on 14 cases in metals, twice the area moved the lowest segregation energy by 0.04 eV on average (6% of the mean size, and at most 0.20 eV), and the change in the work of separation by 0.05 eV on average (5% of the mean size, and at most 0.39 eV). Harder searches on other potentials found a form over 0.05 eV lower, in the bulk or at the boundary, in none of 40 random cases, and on the faces in 1 of 40.", "lab_check": "This sort missed its lab check, of segregation energies in metals. Differences between guests' enthalpies in one metal were off by 0.43 eV, or 139% of their measured size. The median of three of our higher-energy boundaries stood for a polycrystal. Ours is the lowest site's energy at 0 K, while a measurement is made hot, and averages over many sites.", "clean_boundary": {"method": "r²SCAN", "crystal": "hcp", "disorientation_deg": 62.47, "energy_J_m2": 0.772, "excess_volume_A": 0.11, "work_of_separation_J_m2": 5.85, "roomiest_hole_radius_A": 2.06, "roomiest_hole_radius_in_the_bulk_A": 1.89, "repeat_in_coincidence_cells": 1, "found_by": "A search of 1,768 trials on interatomic potentials, ranked by the learned PET-MAD, varied the grains' slide, the boundary's number of atoms and its repeat, at the crystal's composition. r²SCAN relaxed the lowest candidates, and this is the lowest of those that ended soundly, or the simplest that ties with it."}, "in_the_perfect_crystal": [{"form": "interstitial", "r²SCAN": {"nearest_site_of_the_clean_cell_A": 1.49, "guest_to_neighbours_A": {"Ru": [1.87, 1.9, 1.91, 1.91]}, "guest_Voronoi_volume_A3": 9.8, "largest_move_of_the_host_A": 0.38, "guest_Bader_charge_e": -0.98}}, {"form": "in place of Ru", "r²SCAN": {"site_without_the_guest": {"neighbours": "12 Ru at a mean 2.67 Å", "Voronoi_volume_A3": 13.5}, "guest_off_that_site_A": 1.0, "guest_to_neighbours_A": {"Ru": [1.97, 1.97, 1.97]}, "guest_Voronoi_volume_A3": 13.0, "largest_move_of_the_host_A": 0.05, "guest_Bader_charge_e": -0.89, "above_the_lowest_eV": 0.29}}], "at_the_boundary": [{"form": "interstitial, on the plane", "such_places_per_nm2": 4.5, "r²SCAN": {"nearest_site_of_the_clean_cell_A": 1.79, "guest_to_neighbours_A": {"Ru": [1.95, 2.0, 2.0, 2.0, 2.0]}, "guest_Voronoi_volume_A3": 9.3, "largest_move_of_the_host_A": 0.16, "guest_Bader_charge_e": -1.01, "segregation_energy_eV": -1.08}}, {"form": "interstitial, 1.3 Å from the plane", "such_places_per_nm2": 9.0, "r²SCAN": {"nearest_site_of_the_clean_cell_A": 1.5, "guest_to_neighbours_A": {"Ru": [1.89, 1.92, 1.93, 1.93]}, "guest_Voronoi_volume_A3": 10.5, "largest_move_of_the_host_A": 0.39, "guest_Bader_charge_e": -0.98, "segregation_energy_eV": -1.01}}, {"form": "interstitial, 0.7 Å from the plane", "such_places_per_nm2": 9.0, "r²SCAN": {"nearest_site_of_the_clean_cell_A": 1.73, "guest_to_neighbours_A": {"Ru": [1.96, 2.03, 2.03, 2.08, 2.08]}, "guest_Voronoi_volume_A3": 9.6, "largest_move_of_the_host_A": 0.24, "guest_Bader_charge_e": -1.03, "segregation_energy_eV": -0.87}}, {"form": "interstitial, on the plane", "such_places_per_nm2": 4.5, "r²SCAN": {"nearest_site_of_the_clean_cell_A": 2.04, "guest_to_neighbours_A": {"Ru": [2.11, 2.12, 2.13, 2.13, 2.13, 2.13]}, "guest_Voronoi_volume_A3": 9.2, "largest_move_of_the_host_A": 0.12, "guest_Bader_charge_e": -1.03, "segregation_energy_eV": -0.87}}, {"form": "interstitial, on the plane", "such_places_per_nm2": 4.5, "r²SCAN": {"nearest_site_of_the_clean_cell_A": 1.64, "guest_to_neighbours_A": {"Ru": [1.92, 1.92, 1.93, 1.93]}, "guest_Voronoi_volume_A3": 10.1, "largest_move_of_the_host_A": 0.29, "guest_Bader_charge_e": -0.98, "segregation_energy_eV": -0.82}}, {"form": "interstitial, 0.9 Å from the plane", "such_places_per_nm2": 9.0, "r²SCAN": {"nearest_site_of_the_clean_cell_A": 1.55, "guest_to_neighbours_A": {"Ru": [1.91, 1.93, 1.93, 1.95]}, "guest_Voronoi_volume_A3": 10.4, "largest_move_of_the_host_A": 0.36, "guest_Bader_charge_e": -0.98, "segregation_energy_eV": -0.62}}, {"form": "interstitial, on the plane", "such_places_per_nm2": 4.5, "r²SCAN": {"nearest_site_of_the_clean_cell_A": 1.61, "guest_to_neighbours_A": {"Ru": [1.91, 1.91, 1.93, 1.93]}, "guest_Voronoi_volume_A3": 10.3, "largest_move_of_the_host_A": 0.32, "guest_Bader_charge_e": -0.99, "segregation_energy_eV": -0.42}}, {"form": "in place of Ru, 2.0 Å from the plane", "such_places_per_nm2": 9.0, "r²SCAN": {"site_without_the_guest": {"neighbours": "11 Ru at a mean 2.65 Å", "Voronoi_volume_A3": 13.8}, "guest_off_that_site_A": 0.88, "guest_to_neighbours_A": {"Ru": [1.98, 1.99, 1.99]}, "guest_Voronoi_volume_A3": 13.0, "largest_move_of_the_host_A": 0.09, "guest_Bader_charge_e": -0.9, "segregation_energy_eV": -0.42}}, {"form": "interstitial, 1.2 Å from the plane", "such_places_per_nm2": 9.0, "r²SCAN": {"nearest_site_of_the_clean_cell_A": 1.57, "guest_to_neighbours_A": {"Ru": [1.92, 1.93, 1.93, 1.93]}, "guest_Voronoi_volume_A3": 10.4, "largest_move_of_the_host_A": 0.39, "guest_Bader_charge_e": -0.98, "segregation_energy_eV": -0.34}}, {"form": "interstitial, 1.3 Å from the plane", "such_places_per_nm2": 9.0, "r²SCAN": {"nearest_site_of_the_clean_cell_A": 1.45, "guest_to_neighbours_A": {"Ru": [1.92, 2.02, 2.02, 2.09, 2.1]}, "guest_Voronoi_volume_A3": 9.5, "largest_move_of_the_host_A": 0.47, "guest_Bader_charge_e": -1.02, "segregation_energy_eV": -0.31}}, {"form": "interstitial, 3.6 Å from the plane", "such_places_per_nm2": 9.0, "r²SCAN": {"nearest_site_of_the_clean_cell_A": 1.54, "guest_to_neighbours_A": {"Ru": [1.89, 1.91, 1.91, 1.92]}, "guest_Voronoi_volume_A3": 10.0, "largest_move_of_the_host_A": 0.36, "guest_Bader_charge_e": -0.97, "segregation_energy_eV": -0.29}}, {"form": "interstitial, on the plane", "such_places_per_nm2": 4.5, "r²SCAN": {"nearest_site_of_the_clean_cell_A": 1.61, "guest_to_neighbours_A": {"Ru": [1.89, 1.89, 1.9, 1.9]}, "guest_Voronoi_volume_A3": 9.9, "largest_move_of_the_host_A": 0.29, "guest_Bader_charge_e": -0.99, "segregation_energy_eV": -0.23}}, {"form": "interstitial, 2.3 Å from the plane", "such_places_per_nm2": 9.0, "r²SCAN": {"nearest_site_of_the_clean_cell_A": 1.51, "guest_to_neighbours_A": {"Ru": [1.88, 1.92, 1.92, 1.92]}, "guest_Voronoi_volume_A3": 10.0, "largest_move_of_the_host_A": 0.37, "guest_Bader_charge_e": -0.98, "segregation_energy_eV": -0.21}}, {"form": "interstitial, on the plane", "such_places_per_nm2": 4.5, "r²SCAN": {"nearest_site_of_the_clean_cell_A": 1.39, "guest_to_neighbours_A": {"Ru": [1.96, 2.07, 2.08, 2.08, 2.08]}, "guest_Voronoi_volume_A3": 9.7, "largest_move_of_the_host_A": 0.57, "guest_Bader_charge_e": -1.03, "segregation_energy_eV": -0.18}}, {"form": "interstitial, 1.2 Å from the plane", "such_places_per_nm2": 9.0, "r²SCAN": {"nearest_site_of_the_clean_cell_A": 1.52, "guest_to_neighbours_A": {"Ru": [1.89, 1.91, 1.91, 1.92]}, "guest_Voronoi_volume_A3": 9.9, "largest_move_of_the_host_A": 0.37, "guest_Bader_charge_e": -0.98, "segregation_energy_eV": -0.11}}, {"form": "interstitial, 2.5 Å from the plane", "such_places_per_nm2": 9.0, "r²SCAN": {"nearest_site_of_the_clean_cell_A": 1.56, "guest_to_neighbours_A": {"Ru": [1.89, 1.89, 1.89, 1.91]}, "guest_Voronoi_volume_A3": 9.9, "largest_move_of_the_host_A": 0.33, "guest_Bader_charge_e": -0.98, "segregation_energy_eV": -0.11}}, {"form": "interstitial, 1.3 Å from the plane", "such_places_per_nm2": 9.0, "r²SCAN": {"nearest_site_of_the_clean_cell_A": 1.81, "guest_to_neighbours_A": {"Ru": [2.02, 2.02, 2.04, 2.08, 2.08, 2.12]}, "guest_Voronoi_volume_A3": 8.8, "largest_move_of_the_host_A": 0.24, "guest_Bader_charge_e": -1.05, "segregation_energy_eV": 0.04}}, {"form": "interstitial, 2.6 Å from the plane", "such_places_per_nm2": 9.0, "r²SCAN": {"nearest_site_of_the_clean_cell_A": 1.5, "guest_to_neighbours_A": {"Ru": [1.91, 1.99, 1.99, 2.12, 2.13]}, "guest_Voronoi_volume_A3": 9.2, "largest_move_of_the_host_A": 0.41, "guest_Bader_charge_e": -1.02, "segregation_energy_eV": 0.05}}], "lowest_form": {"segregation_energy_eV": {"r²SCAN": -1.08, "PBEsol": -1.16, "RPBE": -0.97}, "agreement": "The methods agree on the sign. In r²SCAN, PBEsol and RPBE the boundary binds the guest. They span 0.19 eV, or 16% of the largest."}, "cohesion": {"method": "The cell is parted at the weakest cut that was found for the clean boundary (others may be as weak) by 13 Å of vacuum, with a dipole correction, and relaxed. The change in the work of separation is the guest's energy on the faces less that in its lowest form at the boundary (Rice and Wang's measure), so a positive one strengthens it and a negative one embrittles it. This is ideal brittle parting, with no plasticity, and it matters only as far as the guest gathers there. r²SCAN relaxed 8 of the potential's forms on the faces.", "lab_check": "This sort passed its lab check, of the sign of a guest's effect on cohesion in metals. Most of those measurements are loose, and the size of the change is unchecked.", "doubts": ["Some of these results are doubtful; see the notes after them."], "with_the_guest_in_its_lowest_form_on_or_just_under_either_face": {"form": "added, 1.3 Å beyond the outermost plane of a face", "r²SCAN": {"guest_to_neighbours_A": {"Ru": [1.88, 1.88]}, "largest_move_of_the_host_A": 0.11, "guest_Bader_charge_e": -0.87, "change_in_work_function_eV": 0.4, "segregation_energy_eV": -4.33}, "change_in_work_of_separation_eV_per_guest": {"r²SCAN": -3.25, "PBEsol": -3.36, "RPBE": -3.43}, "at_this_coverage": {"r²SCAN": {"J_m2": -0.78, "percent_of_the_clean_work": -13.4}}, "agreement": "The methods agree on the sign. In r²SCAN, PBEsol and RPBE it lowers the work of separation of the boundary. They span 0.18 eV, or 5% of the largest."}, "with_the_guest_left_where_that_cut_finds_it": "the same form", "notes_on_the_results": {"doubts": ["In r²SCAN, on the faces, the cell without the guest is magnetic, which may be an artefact."]}}, "structure": {"about": "The lowest form at the boundary, relaxed in r²SCAN, in Å, from the guest outwards. The boundary is normal to z.", "cell": [[8.112, 0.0, 0.0], [4.056, 8.217, 0.0], [0.0, 0.0, 26.949]], "atoms": "O 0.00 0.00 0.00; Ru 0.00 1.95 0.00; Ru -1.46 -0.22 -1.34; Ru 1.47 -0.22 -1.34; Ru -1.46 -0.22 1.34; Ru 1.46 -0.22 1.34; Ru 1.36 -2.69 0.00; Ru -1.37 -2.69 0.00; Ru 0.00 1.58 -2.65; Ru 0.00 1.58 2.65; Ru 0.00 -2.21 -2.35; Ru 0.00 -2.21 2.36; Ru 2.74 1.78 0.00; Ru -2.74 1.78 0.00; Ru 1.36 3.63 -1.34; Ru 1.36 3.62 1.34; Ru -1.36 3.63 -1.34; Ru -1.36 3.62 1.34; Ru 2.71 1.58 -2.64; Ru -2.72 1.58 -2.64; Ru 2.71 1.58 2.64; Ru -2.72 1.58 2.64; Ru 1.36 -0.46 -3.86; Ru -1.36 -0.46 -3.86; Ru 1.36 -0.46 3.86; Ru -1.36 -0.46 3.86; Ru -2.71 -2.21 -2.35; Ru -2.71 -2.21 2.35; Ru 2.71 -2.21 -2.35; Ru 2.71 -2.21 2.35; Ru -4.06 -0.17 -1.27; Ru -4.06 -0.17 1.27; Ru -4.06 -2.64 0.00; Ru 0.00 4.00 -3.61; Ru 0.00 4.00 3.61; Ru -1.35 2.00 -4.84; Ru 1.35 2.00 -4.84; Ru 1.35 2.00 4.84; Ru -1.35 2.00 4.84; Ru 0.00 -2.44 -5.03; Ru 0.00 -2.44 5.03; Ru 4.05 3.63 -1.34; Ru 4.06 3.63 1.35; Ru -4.06 -0.44 -3.87; Ru -4.06 -0.44 3.87; Ru 2.70 4.02 -3.60; Ru 2.70 4.02 3.60; Ru 0.00 0.00 -6.06; Ru 0.00 0.00 6.06; Ru 2.71 -2.45 -5.02; Ru -2.71 -2.45 -5.02; Ru 2.70 -2.45 5.02; Ru -2.71 -2.45 5.02; Ru 4.06 2.00 -4.84; Ru 2.70 0.00 -6.05; Ru -2.70 0.00 -6.05; Ru 4.06 2.00 4.84; Ru 2.70 0.00 6.05; Ru -2.70 0.00 6.05; Ru 0.00 3.78 -6.25; Ru 0.00 3.78 6.25; Ru 5.41 4.02 -3.60; Ru 5.41 4.02 3.60; Ru 1.35 -2.00 -7.26; Ru -1.35 -2.00 -7.26; Ru -1.35 -2.00 7.26; Ru 1.35 -2.00 7.26; Ru 1.35 1.78 -7.45; Ru -1.36 1.78 -7.45; Ru 2.70 3.78 -6.24; Ru 1.35 1.78 7.46; Ru 2.70 3.78 6.25; Ru -1.36 1.78 7.46; Ru -4.06 -2.00 -7.26; Ru -4.06 -2.00 7.26; Ru 0.00 -0.23 -8.67; Ru 0.00 -0.23 8.67; Ru 4.05 1.78 -7.46; Ru 4.05 1.78 7.46; Ru 2.70 -0.23 -8.67; Ru -2.71 -0.23 -8.67; Ru 2.70 -0.23 8.67; Ru 5.41 3.78 -6.24; Ru -2.71 -0.23 8.67; Ru 5.41 3.78 6.25; Ru 0.00 -3.99 -8.49; Ru 0.00 -3.99 8.49; Ru -2.70 -3.99 -8.48; Ru -2.70 -3.99 8.48; Ru 0.00 2.23 -9.64; Ru 0.00 2.23 9.64; Ru 1.35 -2.23 -9.91; Ru -1.35 -2.23 -9.91; Ru 1.35 -2.23 9.91; Ru -1.35 -2.23 9.91; Ru 2.70 2.23 -9.64; Ru -2.70 2.23 -9.64; Ru 2.70 2.23 9.64; Ru -2.70 2.23 9.65; Ru -5.41 -3.99 -8.48; Ru -5.41 -3.99 8.48; Ru -4.06 -2.23 -9.91; Ru -4.06 -2.23 9.91; Ru 1.35 0.21 -10.86; Ru -1.35 0.21 -10.86; Ru 1.35 0.21 10.86; Ru -1.35 0.21 10.86; Ru 4.06 0.21 -10.86; Ru 4.06 0.21 10.87; Ru 1.35 3.97 -11.15; Ru -1.35 3.97 -11.15; Ru 1.35 3.97 11.16; Ru -1.35 3.97 11.16; Ru 0.00 -1.84 -12.14; Ru 0.00 -1.84 12.14; Ru 0.00 1.96 -12.22; Ru 0.00 1.96 12.22; Ru 4.05 3.97 -11.16; Ru 4.05 3.97 11.16; Ru 2.70 -1.84 -12.14; Ru -2.71 -1.84 -12.14; Ru 2.70 -1.84 12.14; Ru -2.71 -1.84 12.14; Ru 2.70 1.96 -12.22; Ru -2.70 1.96 -12.22; Ru 2.70 1.96 12.22; Ru -2.70 1.96 12.22; Ru 1.35 -0.01 -13.47; Ru -1.35 -0.01 -13.47; Ru 1.35 -3.78 -13.47; Ru -1.35 -3.78 -13.47; Ru -4.06 -0.01 -13.47; Ru -4.06 -3.78 -13.47"}, "run_times": ["relaxations with the learned potential PET-MAD, which propose the guest's sites, 3 runs (96 to 132 atoms): 138 to 320 s each on 16 vCPUs (AMD EPYC).", "r²SCAN relaxation, 4 runs (96 to 97 atoms): 108 to 309 s each on 8 vCPUs (AMD EPYC).", "r²SCAN single point, with a search for lower electronic states, in the DFT code, 19 runs (96 to 133 atoms): 428 to 1,534 s each on 16 vCPUs (AMD EPYC, Intel Xeon).", "r²SCAN single point, with a search for lower electronic states, in the DFT code, 5 runs (96 to 133 atoms): 32 to 340 s each on one H200.", "PBEsol stresses of the perfect crystal, for its lattice, in the DFT code (2 atoms): 13 s on 16 vCPUs (AMD EPYC).", "PBEsol single point, with a search for lower electronic states, in the DFT code, 2 runs (96 to 97 atoms): 361 to 461 s each on 8 vCPUs (AMD EPYC).", "RPBE stresses of the perfect crystal, for its lattice, in the DFT code (2 atoms): 13 s on 16 vCPUs (AMD EPYC).", "RPBE single point, with a search for lower electronic states, in the DFT code, 2 runs (96 to 97 atoms): 391 to 618 s each on 8 vCPUs (AMD EPYC).", "r²SCAN relaxation, 11 runs (132 to 133 atoms): 10 to 24 s each on one H200.", "r²SCAN relaxation, 21 runs (132 to 133 atoms): 195 to 379 s each on 16 vCPUs (AMD EPYC).", "PBEsol single point, with a search for lower electronic states, in the DFT code, 4 runs (132 to 133 atoms): 27 to 44 s each on one H200.", "RPBE single point, with a search for lower electronic states, in the DFT code, 4 runs (132 to 133 atoms): 29 to 58 s each on one H200."]}